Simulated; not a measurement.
{"formula": "Ba4Sb2O", "space_group": "I4mm", "property": "orbital make-up of the electronic states", "method": {"name": "r²SCAN+rVV10, with Löwdin's projections of the states", "program": "our DFT code", "known_error": "In our tests on 61 crystals, our DFT code and VASP agreed within 0.05 eV on a centre and 1 point on a share nine times in ten, but another choice of orbitals often changes a share by 10 to 60% of itself, and typically moves a centre by 0.1 eV, or by 0.3 for an early metal's d and 0.7 for a metal's p."}, "notes": ["Our DFT code projects the states on free atoms' orbitals, made orthogonal by Löwdin's method, and our own script averages over energy, so counts and shares are approximate.", "A shell's centre is the mean energy of the middle 80% of its filled states, over all its element's atoms, and its marks are the means around their 10% and 90% points. Its count includes its share of the bonds, so a formally empty shell has one too.", "What a shell has below the lowest energy that is counted, as in the 2s bands of N, O and F, is left out, so its count can be short.", "Energies are from the valence-band top, and states are counted down to −12 eV, or −17 for Ba 5p and Sb 5s. A shell may have gaps between its marks, so its centre is a mean and needn't be a level. Weight in a distant band can pull a mark far out, and the centre too.", "The shares of the highest filled and the lowest empty state are means over any states that are degenerate with them. Those within 0.3 eV can differ, since a flatter band nearby can outweigh that state.", "The rest of the states lies in shells that aren't named, such as most elements' outer s, or in no orbital, as between the atoms. Most metals' empty p shells aren't projected on, so their neighbours' counts and shares take in part of that weight.", "The empty d shell of Ba is projected on for the shares, and not for the counts.", "The d shell of Ba is wide enough to take in part of the neighbours' states, so its weight in the filled states can be too high.", "These states are calculated without spin–orbit coupling, which would split Ba 5p and Sb 5p.", "The remaining notes are on the crystal's structure and ground state.", "Without spin–orbit coupling, a narrow gap in r²SCAN+rVV10 of a compound of Sb, Te, Hg or Tl can be too wide as well as too narrow.", "With spin–orbit coupling a gap in r²SCAN+rVV10 is usually too narrow, so it needn't be nearer the real one than the gap without."], "values": {"filled_shells": {"Ba 5p": {"electrons_per_atom": 5.9, "centre_eV": -13.35, "lower_mark_eV": -13.9, "upper_mark_eV": -12.7}, "Sb 5s": {"electrons_per_atom": 1.8, "centre_eV": -7.79, "lower_mark_eV": -8.0, "upper_mark_eV": -7.7}, "Sb 5p": {"electrons_per_atom": 4.9, "centre_eV": -0.98, "lower_mark_eV": -1.6, "upper_mark_eV": -0.5}, "O 2p": {"electrons_per_atom": 5.3, "centre_eV": -2.84, "lower_mark_eV": -3.4, "upper_mark_eV": -2.1}}, "shares_within_0.3_eV_of_the_valence_band_top_percent": {"Sb 5p": 82, "Ba 5d": 13, "the rest": 5}, "shares_within_0.3_eV_of_the_conduction_band_bottom_percent": {"Ba 5d": 89, "Sb 5p": 5, "the rest": 5}, "shares_of_the_highest_filled_state_percent": {"Sb 5p": 95, "the rest": 5}, "shares_of_the_lowest_empty_state_percent": {"Ba 5d": 96, "the rest": 4}}, "structure": {"cell": {"a": 5.221, "c": 18.496}, "sites": [["Ba", "2a", 0, 0, 0], ["Ba", "2a", 0, 0, 0.3454], ["Ba", "4b", 0, 0.5, 0.1652], ["Sb", "2a", 0, 0, 0.5298], ["Sb", "2a", 0, 0, 0.8033], ["O", "2a", 0, 0, 0.1463]], "relaxed_in": "r²SCAN+rVV10", "starting_structure": "a guess, made by putting other elements into another crystal's structure, and relaxing or resizing it with learned potentials"}, "ground_state": {"method": "r²SCAN+rVV10", "program": "our DFT code", "energy_above_hull_meV_per_atom": 0, "magnetic_order": "none"}, "notes_on_the_results": {"notes": ["The highest energy at which Ba 5p holds most of the states is −12.42 eV, and the next band begins 4.20 eV above that."]}, "run_times": {"this_property": ["Our DFT code, r²SCAN+rVV10 single point with density of states, 2 runs (7 atoms, 6×6×6 k-mesh, 11×11×11 k-mesh for the density of states): 29 to 36 s each on 16 vCPUs (AMD EPYC).", "Of these, the runs added for the analysis of the shells (methods run: r²SCAN+rVV10) used 9.6 vCPU-minutes.", "Of these, the runs added for the analysis of the band edges (methods run: r²SCAN+rVV10) used 7.7 vCPU-minutes.", "A calculation may also rest on runs that weren't added for it."]}}